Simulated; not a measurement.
{"material": "P-3m1 BaMg₂As₂(0001) on Fm-3m K₂PdCl₆(111)", "family": "junctions of semiconductors and insulators", "design": {"substrate": "K2PdCl6", "film": "BaMg2As2", "fit": 1}, "method": "One abrupt interface between two stoichiometric slabs in vacuum, at 0 K, with the film strained to the substrate. Indices are on the axes of each space group's standard setting. Each crystal was relaxed beforehand in r²SCAN+rVV10 in VASP. The learned potential PET-MAD ranked its faces and endings, and with D3 chose the arrangement, and but for magnetic metals and some other magnets set the film's thinning and inner displacements and each slab's far face, which DFT holds as they are. r²SCAN+rVV10 in our DFT code (PAW, 480 eV, dipole correction) relaxed up to 6 Å on each side of the interface, and the same atoms of each slab alone, for up to three pairs of endings. The values are those of the pair with the highest work of separation less the cost of its two cuts, which is the potential's less what the bare slabs gain in DFT. Band edges are those of the unstrained bulk crystals in HSE06, plus any spin–orbit shift from r²SCAN in VASP, lined up by the atoms' potentials in each slab's middle, and followed to the interface along any field there.", "check_against_measurements": {"summary": "The valence offsets were compared with published measurements on 103 pairs, whatever face was measured, and the conduction offsets on 40, many of them derived from measured gaps. They were 0.91 and 0.93 eV off (root mean square). Half of the valence offsets were within 0.38 eV, but 19 missed by over 1 eV, and the worst by 3.9 eV. Sorted afterwards, those with a face that is said to be made neutral by a partly filled plane, or with a warning of a field, did no better than predicting no change, and those with a gap of over 6 eV were about 1.2 eV off. The work and the dipole are unchecked. About a fifth of the library was added after this comparison: most of its magnets, ordered alloys and semimetals, every crystal of over 24 atoms, and those with Pr, Nd or a noble gas.", "properties": {"valence offset": {"bar": "missed, with a mean error in a change of 0.92 eV, against a bar of 0.35 and 1.76 for predicting no change", "least_change_taken_as_resolved": "0.95 eV"}, "conduction offset": {"bar": "missed, with a mean error in a change of 0.70 eV, against a bar of 0.35 and 1.42 for predicting no change", "least_change_taken_as_resolved": "0.95 eV"}}}, "known_limit": "Our DFT code often warns that a k-mesh, which is shifted off Γ, lacks the crystal's symmetry. For 107 bulk crystals with that warning, the HSE06 gaps were within 0.1 eV of VASP's. Its effect on the slabs is untested.", "warnings": ["Nothing tests how far the two crystals would react in time, or whether this interface could be grown. Other faces, endings or oxygen contents can give very different values."], "caution": "Some of these results are doubtful; see the notes after them.", "substrate": {"formula": "K2PdCl6", "space_group": "Fm-3m", "lattice_lengths_A": [9.62, 9.62, 9.62], "face": "(111)", "cells_in_the_ending": 1, "outer_planes_before_relaxing": "KCl₃, Pd at 1.4 Å, KCl₃ at 2.7 Å", "on_the_relaxed_bare_face": "each element's outermost atom lies at a depth of 0.0 Å for Cl, 0.2 Å for K and 1.3 Å for Pd", "hse06_gap_eV": 2.14, "r2scan_rvv10_gap_without_spin_orbit_coupling_eV": 1.23, "spin_orbit_coupling_included": true, "bare_ionisation_energy_eV": 7.71, "bare_electron_affinity_eV": 5.57}, "film": {"formula": "BaMg2As2", "space_group": "P-3m1", "lattice_lengths_A": [4.468, 4.468, 7.729], "face": "(0001)", "cells_in_the_ending": 1, "outer_planes_before_relaxing": "Mg, As at 0.8 Å, Ba at 2.9 Å", "on_the_relaxed_bare_face": "each element's outermost atom lies at a depth of 0.0 Å for Mg, 0.6 Å for As and 2.8 Å for Ba", "note": "The lattice lengths are the unstrained crystal's, and the bare levels the strained film's.", "hse06_gap_eV": 1.57, "r2scan_rvv10_gap_without_spin_orbit_coupling_eV": 1.4, "spin_orbit_coupling_included": true, "bare_ionisation_energy_eV": 4.23, "bare_electron_affinity_eV": 2.66}, "fit": "7 cells of BaMg₂As₂(0001) on 3 of K₂PdCl₆(111), with [1-540] along [1-21], in 120.2 Å² and 213 atoms; the film is strained by −0.3% and −0.3% in the plane and +0.3% along its normal", "values": {"valence_offset_eV": 1.62, "conduction_offset_eV": 1.06, "work_of_separation_J_per_m2": 0.85, "shortest_distance_across_A": 2.3, "interface_dipole_eV": -1.86, "alignment": "staggered (type II), with the lower conduction edge in K₂PdCl₆ and the higher valence edge in BaMg₂As₂"}, "standard_errors": {"valence_offset_eV": 0.2, "conduction_offset_eV": 0.2, "interface_dipole_eV": 0.2}, "definitions": {"valence_offset_eV": "The film's valence edge less the substrate's.", "conduction_offset_eV": "The film's conduction edge less the substrate's.", "work_of_separation_J_per_m2": "The energy to part the interface into two relaxed slabs, with the film still strained.", "shortest_distance_across_A": "The shortest distance between an atom of the substrate and one of the film.", "interface_dipole_eV": "How far joining raises the film's levels against the substrate's, from where a common vacuum level puts them.", "standard_errors": "Rough allowances for tied endings, a field in a slab, charge in r²SCAN's bands or a semimetal's gap on the k-mesh. They aren't statistical, and leave out the method's own error."}, "search": ["the learned potential PET-MAD, with D3's dispersion, relaxed 32 placings, and has a work of separation of 1.03 J/m² for this one", "K₂PdCl₆ ends, before relaxing and in one cell of its face, in KCl₃, Pd at 1.4 Å, KCl₃ at 2.7 Å", "BaMg₂As₂ ends, before relaxing and in one cell of its face, in Mg, As at 0.8 Å, Ba at 2.9 Å"], "other_endings": [], "bonding": "shortest distance across 2.30 Å (As–Cl, the film's atom first); contacts within 1.17 times their covalent radii and 0.7 Å of both atoms' shortest: As–Cl 0.8 per nm² at 2.30 Å, Mg–Cl 7.5 per nm² at 2.38–2.58 Å", "structure": {"cell_A": [[0.0, 11.782, 0.0], [-10.204, -5.891, 0.0], [0.0, 0.0, 57.6]], "symbols": "K Cl Cl Cl Pd Cl Cl Cl K K Cl Cl Cl Pd Cl Cl Cl K K Cl Cl Cl Pd Cl Cl Cl K K Cl Cl Cl Pd Cl Cl Cl K K Cl Cl Cl Pd Cl Cl Cl K K Cl Cl Cl Pd Cl Cl Cl K K Cl Cl Cl Pd Cl Cl Cl K K Cl Cl Cl Pd Cl Cl Cl K K Cl Cl Cl Pd Cl Cl Cl K K Cl Cl Cl Pd Cl Cl Cl K K Cl Cl Cl Pd Cl Cl Cl K K Cl Cl Cl Pd Cl Cl Cl K Mg As Ba As Mg Mg As Ba As Mg Mg As Ba As Mg Mg As Ba As Mg Mg As Ba As Mg Mg As Ba As Mg Mg As Ba As Mg Mg As Ba As Mg Mg As Ba As Mg Mg As Ba As Mg Mg As Ba As Mg Mg As Ba As Mg Mg As Ba As Mg Mg As Ba As Mg Mg As Ba As Mg Mg As Ba As Mg Mg As Ba As Mg Mg As Ba As Mg Mg As Ba As Mg Mg As Ba As Mg Mg As Ba As Mg", "substrate_atoms": 108, "positions_from_the_learned_potential_A": [[-6.8, 3.92, 7.35], [-1.65, 0.95, 7.15], [-3.4, 3.99, 7.15], [-5.15, 0.95, 7.15], [-10.2, 5.89, 8.47], [-8.57, 4.95, 9.84], [-6.8, 1.88, 9.84], [-5.02, 4.95, 9.84], [-3.4, 1.96, 9.93], [-10.2, 5.89, 12.71], [-5.04, 2.91, 12.76], [-3.4, 0.07, 12.76], [-1.76, 2.91, 12.76], [-3.4, 1.96, 14.1], [-1.76, 1.02, 15.44], [-3.4, 3.86, 15.44], [-5.04, 1.02, 15.44], [-6.8, 3.93, 15.48], [-3.4, 1.96, 18.26], [-8.44, 4.88, 18.31], [-6.8, 2.03, 18.31], [-5.16, 4.88, 18.31], [-6.8, 3.93, 19.65], [-5.16, 2.98, 20.99], [-6.8, 5.82, 20.99], [-8.44, 2.98, 20.99], [-10.2, 5.89, 21.04], [-6.92, 3.67, 23.64], [-1.55, 0.98, 23.87], [-2.86, 4.14, 24.28], [-5.08, 1.12, 23.76], [-6.94, -0.06, 25.34], [-8.42, 4.86, 26.73], [-7.02, 1.72, 26.85], [-4.65, 4.3, 27.2], [-3.37, 1.72, 26.12], [-10.2, -1.97, 7.35], [-5.05, 6.84, 7.15], [-6.8, -1.91, 7.15], [-8.55, 6.84, 7.15], [-3.39, 5.89, 8.47], [-1.77, 4.95, 9.84], [-10.2, -4.01, 9.84], [-8.43, -0.95, 9.84], [-6.8, 7.85, 9.93], [-3.4, 5.89, 12.71], [-8.44, -2.98, 12.76], [-6.8, 5.96, 12.76], [-5.16, 8.8, 12.76], [-6.8, -3.93, 14.1], [-5.16, 6.91, 15.44], [-6.8, -2.03, 15.44], [-8.44, 6.91, 15.44], [-0.0, 3.93, 15.48], [-6.8, -3.93, 18.26], [-1.64, 4.88, 18.31], [-0.0, 2.03, 18.31], [-8.56, -1.02, 18.31], [-0.0, 3.93, 19.65], [-8.56, -2.91, 20.99], [0.0, 5.82, 20.99], [-1.64, 2.98, 20.99], [-3.4, 5.89, 21.04], [-10.05, -2.06, 23.59], [-5.3, 6.26, 24.41], [-6.86, -1.95, 24.0], [-8.5, 6.77, 23.89], [-10.18, 5.9, 25.31], [-1.37, 5.54, 27.13], [-10.15, -3.76, 26.71], [-8.28, -1.02, 28.23], [-7.05, -3.92, 26.31], [-3.4, 9.81, 7.35], [-8.45, 0.95, 7.15], [-10.2, 3.99, 7.15], [-1.75, 6.84, 7.15], [-6.8, -0.0, 8.47], [-5.17, -0.94, 9.84], [-3.4, 7.77, 9.84], [-1.62, 10.84, 9.84], [-10.2, 1.96, 9.93], [-6.8, -0.0, 12.71], [-1.64, 8.8, 12.76], [0.0, 5.96, 12.76], [-8.56, 2.91, 12.76], [-0.0, 7.85, 14.1], [-8.56, 1.02, 15.44], [-10.2, 3.86, 15.44], [-1.64, 6.91, 15.44], [-3.4, 9.82, 15.48], [-0.0, 7.85, 18.26], [-5.04, -1.02, 18.31], [-3.4, 7.92, 18.31], [-1.76, 10.77, 18.31], [-3.4, 9.82, 19.65], [-1.76, 8.87, 20.99], [-3.4, -0.07, 20.99], [-5.04, -2.91, 20.99], [-6.8, -0.0, 21.04], [-3.56, -1.69, 23.62], [-8.69, 0.77, 24.09], [-0.05, 9.91, 23.87], [-2.23, 7.34, 24.34], [-3.41, 5.88, 25.75], [-5.26, -0.91, 26.74], [-4.05, 7.71, 27.24], [-1.82, -0.98, 26.73], [-10.18, 2.28, 26.29], [-0.5, 9.16, 50.45], [-8.27, 4.1, 49.87], [-0.0, 11.68, 47.67], [-0.49, 9.15, 45.56], [-8.27, 4.11, 44.76], [-0.49, 9.15, 42.86], [-8.27, 4.11, 42.06], [-0.01, 11.68, 39.93], [-0.49, 9.15, 37.81], [-8.27, 4.11, 37.01], [-0.49, 9.15, 35.11], [-8.27, 4.11, 34.31], [-0.01, 11.66, 32.04], [-0.44, 9.06, 29.98], [-8.23, 4.19, 29.09], [-3.41, 5.79, 50.45], [-0.98, 6.63, 49.87], [-2.92, 8.32, 47.67], [-3.41, 5.79, 45.56], [-0.98, 6.63, 44.76], [-3.41, 5.79, 42.86], [-0.98, 6.63, 42.06], [-2.92, 8.31, 39.93], [-3.41, 5.79, 37.81], [-0.98, 6.63, 37.01], [-3.41, 5.79, 35.11], [-0.98, 6.63, 34.31], [-2.86, 8.38, 32.19], [-3.44, 5.79, 30.54], [-1.31, 6.59, 29.29], [-9.24, -0.94, 50.45], [-6.81, -0.1, 49.87], [-8.75, 1.58, 47.67], [-9.24, -0.94, 45.56], [-6.81, -0.1, 44.76], [-9.24, -0.94, 42.86], [-6.81, -0.1, 42.06], [-8.75, 1.58, 39.93], [-9.24, -0.94, 37.81], [-6.81, -0.1, 37.01], [-9.24, -0.94, 35.11], [-6.81, -0.1, 34.31], [-8.74, 1.58, 32.06], [-9.58, -1.13, 30.11], [-6.15, 0.19, 28.75], [-6.33, 2.42, 50.45], [-3.9, 3.26, 49.87], [-5.83, 4.95, 47.67], [-6.32, 2.42, 45.56], [-3.89, 3.26, 44.76], [-6.32, 2.42, 42.86], [-3.89, 3.26, 42.06], [-5.84, 4.95, 39.93], [-6.32, 2.42, 37.81], [-3.89, 3.26, 37.01], [-6.32, 2.42, 35.11], [-3.89, 3.26, 34.31], [-5.93, 4.96, 32.19], [-6.3, 2.48, 30.13], [-3.93, 3.47, 29.36], [-1.95, 1.58, 50.45], [-9.73, -3.47, 49.87], [-1.46, 4.11, 47.67], [-1.95, 1.58, 45.56], [-9.72, -3.47, 44.76], [-1.95, 1.58, 42.86], [-9.72, -3.47, 42.06], [-1.46, 4.11, 39.93], [-1.95, 1.58, 37.81], [-9.72, -3.47, 37.01], [-1.95, 1.58, 35.11], [-9.72, -3.47, 34.31], [-1.51, 4.0, 32.21], [-2.09, 1.53, 30.04], [-9.94, -3.74, 29.1], [-7.78, 6.63, 50.45], [-5.35, 7.47, 49.87], [-7.29, -2.62, 47.67], [-7.78, 6.63, 45.56], [-5.35, 7.47, 44.76], [-7.78, 6.63, 42.86], [-5.35, 7.47, 42.06], [-7.29, -2.63, 39.93], [-7.78, 6.63, 37.81], [-5.35, 7.47, 37.01], [-7.78, 6.63, 35.11], [-5.35, 7.47, 34.31], [-7.24, -2.62, 32.05], [-7.76, 6.69, 30.03], [-5.17, 7.44, 29.38], [-4.87, -1.78, 50.45], [-2.44, -0.94, 49.87], [-4.38, 0.74, 47.67], [-4.86, -1.79, 45.56], [-2.44, -0.94, 44.76], [-4.86, -1.79, 42.86], [-2.44, -0.94, 42.06], [-4.38, 0.74, 39.93], [-4.86, -1.79, 37.81], [-2.44, -0.94, 37.01], [-4.86, -1.79, 35.11], [-2.44, -0.94, 34.31], [-4.41, 0.74, 32.11], [-4.77, -1.77, 30.13], [-2.34, -1.03, 29.12]], "relaxed_positions_A": [[-6.8, 3.92, 7.35], [-1.65, 0.95, 7.15], [-3.4, 3.99, 7.15], [-5.15, 0.95, 7.15], [-10.2, 5.89, 8.47], [-8.57, 4.95, 9.84], [-6.8, 1.88, 9.84], [-5.02, 4.95, 9.84], [-3.4, 1.96, 9.93], [-10.2, 5.89, 12.71], [-5.04, 2.91, 12.76], [-3.4, 0.07, 12.76], [-1.76, 2.91, 12.76], [-3.4, 1.96, 14.1], [-1.76, 1.02, 15.44], [-3.4, 3.86, 15.44], [-5.04, 1.02, 15.44], [-6.8, 3.93, 15.48], [-3.4, 1.96, 18.26], [-8.44, 4.88, 18.31], [-6.8, 2.03, 18.31], [-5.16, 4.88, 18.31], [-6.8, 3.93, 19.65], [-5.16, 2.98, 20.99], [-6.8, 5.82, 20.99], [-8.44, 2.98, 20.99], [-10.2, 5.89, 21.04], [-6.89, 3.66, 23.66], [-1.52, 0.94, 23.89], [-2.89, 4.16, 24.28], [-4.96, 1.14, 23.69], [-6.88, -0.05, 25.24], [-8.43, 4.88, 26.65], [-6.94, 1.76, 26.72], [-4.7, 4.35, 27.18], [-3.33, 1.75, 26.13], [-10.2, -1.97, 7.35], [-5.05, 6.84, 7.15], [-6.8, -1.91, 7.15], [-8.55, 6.84, 7.15], [-3.39, 5.89, 8.47], [-1.77, 4.95, 9.84], [-10.2, -4.01, 9.84], [-8.43, -0.95, 9.84], [-6.8, 7.85, 9.93], [-3.4, 5.89, 12.71], [-8.44, -2.98, 12.76], [-6.8, 5.96, 12.76], [-5.16, 8.8, 12.76], [-6.8, -3.93, 14.1], [-5.16, 6.91, 15.44], [-6.8, -2.03, 15.44], [-8.44, 6.91, 15.44], [0.0, 3.93, 15.48], [-6.8, -3.93, 18.26], [-1.64, 4.88, 18.31], [0.0, 2.03, 18.31], [-8.56, -1.02, 18.31], [0.0, 3.93, 19.65], [-8.56, -2.91, 20.99], [0.0, 5.82, 20.99], [-1.64, 2.98, 20.99], [-3.4, 5.89, 21.04], [-10.05, -2.05, 23.61], [-5.3, 6.33, 24.44], [-6.83, -1.94, 23.91], [-8.52, 6.75, 23.89], [-10.17, 5.86, 25.28], [-1.42, 5.52, 27.11], [-10.15, -3.62, 26.71], [-8.3, -0.94, 28.17], [-7.08, -3.81, 26.3], [-3.4, 9.81, 7.35], [-8.45, 0.95, 7.15], [-10.2, 3.99, 7.15], [-1.75, 6.84, 7.15], [-6.8, -0.0, 8.47], [-5.17, -0.94, 9.84], [-3.4, 7.77, 9.84], [-1.62, 10.84, 9.84], [-10.2, 1.96, 9.93], [-6.8, 0.0, 12.71], [-1.64, 8.8, 12.76], [0.0, 5.96, 12.76], [-8.56, 2.91, 12.76], [0.0, 7.85, 14.1], [-8.56, 1.02, 15.44], [-10.2, 3.86, 15.44], [-1.64, 6.91, 15.44], [-3.4, 9.82, 15.48], [0.0, 7.85, 18.26], [-5.04, -1.02, 18.31], [-3.4, 7.92, 18.31], [-1.76, 10.77, 18.31], [-3.4, 9.82, 19.65], [-1.76, 8.87, 20.99], [-3.4, -0.07, 20.99], [-5.04, -2.91, 20.99], [-6.8, 0.0, 21.04], [-3.53, -1.7, 23.64], [-8.62, 0.79, 23.98], [-0.08, 9.79, 23.79], [-2.19, 7.34, 24.37], [-3.42, 5.91, 25.76], [-5.23, -0.92, 26.66], [-4.04, 7.75, 27.25], [-1.8, -0.99, 26.67], [-10.11, 2.22, 26.25], [-0.52, 9.15, 50.47], [-8.29, 4.1, 49.89], [-0.03, 11.67, 47.68], [-0.51, 9.15, 45.57], [-8.29, 4.1, 44.77], [-0.51, 9.15, 42.87], [-8.29, 4.1, 42.07], [-0.03, 11.67, 39.95], [-0.51, 9.15, 37.82], [-8.29, 4.1, 37.02], [-0.51, 9.15, 35.12], [-8.29, 4.1, 34.32], [-0.04, 11.66, 32.08], [-0.44, 9.06, 29.96], [-8.28, 4.23, 29.07], [-3.43, 5.78, 50.47], [-1.0, 6.62, 49.89], [-2.94, 8.31, 47.68], [-3.43, 5.78, 45.57], [-1.0, 6.62, 44.77], [-3.43, 5.78, 42.87], [-1.0, 6.62, 42.07], [-2.94, 8.3, 39.95], [-3.43, 5.78, 37.82], [-1.0, 6.62, 37.02], [-3.43, 5.78, 35.12], [-1.0, 6.62, 34.32], [-2.88, 8.37, 32.22], [-3.45, 5.79, 30.53], [-1.33, 6.6, 29.28], [-9.26, -0.95, 50.47], [-6.83, -0.11, 49.89], [-8.77, 1.58, 47.68], [-9.26, -0.95, 45.57], [-6.83, -0.11, 44.77], [-9.26, -0.95, 42.87], [-6.83, -0.11, 42.07], [-8.77, 1.57, 39.95], [-9.26, -0.95, 37.82], [-6.83, -0.11, 37.02], [-9.26, -0.95, 35.12], [-6.83, -0.11, 34.32], [-8.76, 1.57, 32.09], [-9.58, -1.12, 30.07], [-6.15, 0.22, 28.64], [-6.35, 2.41, 50.47], [-3.92, 3.25, 49.89], [-5.86, 4.94, 47.68], [-6.34, 2.41, 45.57], [-3.92, 3.25, 44.77], [-6.34, 2.41, 42.87], [-3.92, 3.25, 42.07], [-5.86, 4.94, 39.95], [-6.34, 2.41, 37.82], [-3.92, 3.25, 37.02], [-6.34, 2.41, 35.12], [-3.92, 3.25, 34.32], [-5.94, 4.96, 32.22], [-6.33, 2.49, 30.07], [-3.93, 3.5, 29.34], [-1.98, 1.57, 50.47], [-9.75, -3.48, 49.89], [-1.48, 4.1, 47.68], [-1.97, 1.57, 45.57], [-9.75, -3.48, 44.77], [-1.97, 1.57, 42.87], [-9.75, -3.48, 42.07], [-1.49, 4.1, 39.95], [-1.97, 1.57, 37.82], [-9.75, -3.48, 37.02], [-1.97, 1.57, 35.12], [-9.75, -3.48, 34.32], [-1.52, 4.01, 32.25], [-2.12, 1.54, 30.02], [-9.95, -3.7, 29.08], [-7.81, 6.62, 50.47], [-5.38, 7.46, 49.89], [-7.31, -2.63, 47.68], [-7.8, 6.62, 45.57], [-5.37, 7.46, 44.77], [-7.8, 6.62, 42.87], [-5.37, 7.46, 42.07], [-7.32, -2.64, 39.95], [-7.8, 6.62, 37.82], [-5.37, 7.46, 37.02], [-7.8, 6.62, 35.12], [-5.37, 7.46, 34.32], [-7.27, -2.63, 32.1], [-7.77, 6.7, 30.0], [-5.2, 7.38, 29.36], [-4.89, -1.79, 50.47], [-2.46, -0.95, 49.89], [-4.4, 0.73, 47.68], [-4.89, -1.8, 45.57], [-2.46, -0.95, 44.77], [-4.89, -1.8, 42.87], [-2.46, -0.95, 42.07], [-4.4, 0.73, 39.95], [-4.89, -1.8, 37.82], [-2.46, -0.95, 37.02], [-4.89, -1.8, 35.12], [-2.46, -0.95, 34.32], [-4.43, 0.73, 32.14], [-4.78, -1.78, 30.03], [-2.32, -1.0, 29.08]], "largest_force_eV_per_A": 0.065}, "notes_on_the_results": {"warnings": ["In r²SCAN's narrower gaps the two crystals' bands overlap, so charge that passes between them may make the offsets too small.", "The joined cell has rearranged, moving an atom of Cl in K₂PdCl₆ by 1.6 Å, and another search could end elsewhere.", "The crystals have begun to react or mix, and the values include that. These atoms have lost at least half of their shortest bonds to their own crystal, and are bonded to the other: 1 Cl of K₂PdCl₆ (from Pd to As)."]}, "run_times": ["structure search with the learned potential PET-MAD and D3 (213 atoms): 491 s on 16 vCPUs (AMD EPYC).", "r²SCAN+rVV10 potentials and edges of a bulk crystal in our DFT code, 2 runs (5 to 9 atoms): 4 to 6 s each on 16 vCPUs (AMD EPYC).", "HSE06 band edges of a bulk crystal in our DFT code, 2 runs (5 to 9 atoms): 6 to 10 s each on 16 vCPUs (AMD EPYC).", "r²SCAN+rVV10 relaxation of a slab in our DFT code, 3 runs (105 to 213 atoms): 82 to 1,565 s each on 16 vCPUs (AMD EPYC, Intel Xeon).", "r²SCAN+rVV10 single point of a slab in our DFT code, 3 runs (105 to 213 atoms): 48 to 301 s each on 16 vCPUs (AMD EPYC)."]}